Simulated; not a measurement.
{"series": "Adsorption of GaMe3 on anatase TiO₂(001)", "what_changes": "how the surface is ended", "about": "These values are gathered from the members' own records, and the series may have further members that aren't given here. A pair of members is compared in the methods that have both. The methods disagree on it if two put it in opposite orders, each by more than any stated margin, and it's otherwise too close to tell if one is within that margin. Signs are counted likewise. A percentage is null where the mean size is within the margin. Agreement between methods doesn't show that they're right.", "quantities": [{"quantity": "adsorption energy, in eV", "methods_and_checks": ["Plane-wave PAW DFT, with one adsorbate in a periodic slab's cell. A learned potential proposed the poses, r²SCAN+rVV10 relaxed the best, and the other functionals took its lowest structure, which they relaxed again on metals and left as it was elsewhere, so another form may be lower in them. Each value is for the lowest structure found in which the adsorbate stays whole, counted from the clean slab and the free adsorbate, and is negative for binding. A member that reacted in every start, or in effect in its lowest structure, is missing. Reactions weren't searched for and no barrier was calculated, so a member with no remark on a lower product may be only metastable too. Members can also differ in their cell, as each one's coverage shows, and unlike surfaces in their slab's thickness and in how fully they're ended."], "members": [{"member": "bare anatase TiO₂(001)", "note": "0.8 per nm²; C bonded to the surface's Ti at 2.15 Å, with 1 Ga–C bond much stretched, with 1 Ti–O bond of the slab opened; counted from a metastable form of the clean slab; its class is unchecked against measurements; its own record has a doubt", "r²SCAN+rVV10": -1.78, "rev-vdW-DF2": -1.45, "RPBE-D3": -1.45, "HSE06-D3": -2.0, "ωB97M-V": -1.73}, {"member": "fluorinated anatase TiO₂(001), with 4.7 terminal F per nm²", "note": "0.8 per nm²; C bonded to the surface's Ti at 2.35 Å; its class is unchecked against measurements", "r²SCAN+rVV10": -0.91, "rev-vdW-DF2": -0.56, "RPBE-D3": -0.52, "HSE06-D3": -0.82, "ωB97M-V": -0.82}, {"member": "hydroxylated anatase TiO₂(001), with 4.7 terminal OH per nm²", "note": "0.8 per nm²; Ga bonded to the surface's O at 2.13 Å; its class is unchecked against measurements", "r²SCAN+rVV10": -0.94, "rev-vdW-DF2": -0.73, "RPBE-D3": -0.77, "HSE06-D3": -1.01, "ωB97M-V": -0.91}], "agreement": {"margin": 0.05, "all methods": {"on_each_member's_sign": {"agree": 3, "disagree": 0}, "on_each_pair's_order": {"agree": 2, "disagree": 0, "too_close_to_tell": 1}}, "rev-vdW-DF2 against r²SCAN+rVV10": {"on_each_member's_sign": {"agree": 3, "disagree": 0}, "on_each_pair's_order": {"agree": 2, "disagree": 0, "too_close_to_tell": 1}, "mean_difference": 0.297, "mean_absolute_difference_as_percent_of_the_mean_size": 24.5, "mean_absolute_difference_in_changes_between_members_as_percent_of_their_mean_size": 16.1}, "RPBE-D3 against r²SCAN+rVV10": {"on_each_member's_sign": {"agree": 3, "disagree": 0}, "on_each_pair's_order": {"agree": 2, "disagree": 0, "too_close_to_tell": 1}, "mean_difference": 0.297, "mean_absolute_difference_as_percent_of_the_mean_size": 24.5, "mean_absolute_difference_in_changes_between_members_as_percent_of_their_mean_size": 25.3}, "HSE06-D3 against r²SCAN+rVV10": {"on_each_member's_sign": {"agree": 3, "disagree": 0}, "on_each_pair's_order": {"agree": 2, "disagree": 0, "too_close_to_tell": 1}, "mean_difference": -0.0667, "mean_absolute_difference_as_percent_of_the_mean_size": 10.5, "mean_absolute_difference_in_changes_between_members_as_percent_of_their_mean_size": 35.6}, "ωB97M-V against r²SCAN+rVV10": {"on_each_member's_sign": {"agree": 3, "disagree": 0}, "on_each_pair's_order": {"agree": 2, "disagree": 0, "too_close_to_tell": 1}, "mean_difference": 0.0567, "mean_absolute_difference_as_percent_of_the_mean_size": 4.7, "mean_absolute_difference_in_changes_between_members_as_percent_of_their_mean_size": 6.9}}}]}